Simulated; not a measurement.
{"material": "P-43m Cu₃NbS₄(110) on Fm-3m CaF₂(110)", "family": "junctions of semiconductors and insulators", "design": {"substrate": "CaF2", "film": "Cu3NbS4", "fit": 1}, "method": "One abrupt interface between two stoichiometric slabs in vacuum, at 0 K, with the film strained to the substrate. Indices are on the axes of each space group's standard setting. Each crystal was relaxed beforehand in r²SCAN+rVV10 in VASP. The learned potential PET-MAD ranked its faces and endings, and with D3 chose the arrangement, and but for magnetic metals and some other magnets set the film's thinning and inner displacements and each slab's far face, which DFT holds as they are. r²SCAN+rVV10 in our DFT code (PAW, 480 eV, dipole correction) relaxed up to 6 Å on each side of the interface, and the same atoms of each slab alone, for up to three pairs of endings. The values are those of the pair with the highest work of separation less the cost of its two cuts, which is the potential's less what the bare slabs gain in DFT. That pair's bare film is then compared, by its shape, with a table, made once beforehand, of the substrates that this library's calculations relaxed for the same cut of its face. Here the most like of them lies clearly above the lowest in a cell that tiles this one, of those with no more paired anions. So the film is also started from that lowest slab, strained to fit, and relaxed and run in the same way as the search's. It ends 0.22 J/m² lower, so the work of separation, the film's bare levels and the dipole are that film's. The field that carries the film's band edges to the interface in the joined cell is still fitted with the search's own film. Band edges are those of the unstrained bulk crystals in HSE06, plus any spin–orbit shift, lined up by the atoms' potentials in each slab's middle, and followed to the interface along any field there. The spin–orbit shifts of Cu₃NbS₄ are from r²SCAN in VASP.", "check_against_measurements": {"summary": "The valence offsets were compared with published measurements on 103 pairs, whatever face was measured, and the conduction offsets on 40, many of them derived from measured gaps. They were 0.91 and 0.93 eV off (root mean square). Half of the valence offsets were within 0.38 eV, but 19 missed by over 1 eV, and the worst by 3.9 eV. Sorted afterwards, those with a face that is said to be made neutral by a partly filled plane, or with a warning of a field, did no better than predicting no change, and those with a gap of over 6 eV were about 1.2 eV off. The work and the dipole are unchecked. About a fifth of the library was added after this comparison: most of its magnets, ordered alloys and semimetals, every crystal of over 24 atoms, and those with Pr, Nd or a noble gas.", "properties": {"valence offset": {"bar": "missed, with a mean error in a change of 0.92 eV, against a bar of 0.35 and 1.76 for predicting no change", "least_change_taken_as_resolved": "0.95 eV"}, "conduction offset": {"bar": "missed, with a mean error in a change of 0.70 eV, against a bar of 0.35 and 1.42 for predicting no change", "least_change_taken_as_resolved": "0.95 eV"}}}, "known_limit": "Our DFT code often warns that a k-mesh, which is shifted off Γ, lacks the crystal's symmetry. For 107 bulk crystals with that warning, the HSE06 gaps were within 0.1 eV of VASP's. Its effect on the slabs is untested.", "warnings": ["Nothing tests how far the two crystals would react in time, or whether this interface could be grown. Other faces, endings or oxygen contents can give very different values."], "caution": "Some of these results are doubtful; see the notes after them.", "substrate": {"formula": "CaF2", "space_group": "Fm-3m", "lattice_lengths_A": [5.427, 5.427, 5.427], "face": "(110)", "cells_in_the_ending": 1, "outer_planes_before_relaxing": "CaF₂, CaF₂ at 1.9 Å", "on_the_relaxed_bare_face": "each element's outermost atom lies at a depth of 0.0 Å for F and 0.2 Å for Ca", "hse06_gap_eV": 9.49, "r2scan_rvv10_gap_without_spin_orbit_coupling_eV": 7.94, "spin_orbit_coupling_included": false, "bare_ionisation_energy_eV": 8.77, "bare_electron_affinity_eV": -0.72}, "film": {"formula": "Cu3NbS4", "space_group": "P-43m", "lattice_lengths_A": [5.448, 5.448, 5.448], "face": "(110)", "cells_in_the_ending": 1, "outer_planes_before_relaxing": "CuS, CuNbS₂ at 1.9 Å (the cut goes through a plane of Cu₂S₂, and leaves it partly filled, with CuS)", "on_the_relaxed_bare_face": "each element's outermost atom lies at a depth of 0.0 Å for S, 1.7 Å for Nb and 1.9 Å for Cu", "note": "The lattice lengths are the unstrained crystal's, and the bare levels the strained film's.", "hse06_gap_eV": 2.58, "r2scan_rvv10_gap_without_spin_orbit_coupling_eV": 1.81, "spin_orbit_coupling_included": true, "bare_ionisation_energy_eV": 7.5, "bare_electron_affinity_eV": 4.92}, "fit": "1 cell of Cu₃NbS₄(110) on 2 of CaF₂(110), with [001] along [001], in 41.6 Å² and 100 atoms; the film is strained by −0.4% and −0.4% in the plane and +0.4% along its normal", "values": {"valence_offset_eV": null, "conduction_offset_eV": null, "work_of_separation_J_per_m2": 0.35, "shortest_distance_across_A": 1.92, "interface_dipole_eV": null, "alignment": null}, "standard_errors": {}, "definitions": {"valence_offset_eV": "The film's valence edge less the substrate's.", "conduction_offset_eV": "The film's conduction edge less the substrate's.", "work_of_separation_J_per_m2": "The energy to part the interface into two relaxed slabs, with the film still strained.", "shortest_distance_across_A": "The shortest distance between an atom of the substrate and one of the film.", "interface_dipole_eV": "How far joining raises the film's levels against the substrate's, from where a common vacuum level puts them."}, "search": ["the learned potential PET-MAD, with D3's dispersion, relaxed 32 placings, and has a work of separation of 0.63 J/m² for this one, against its own bare slabs", "CaF₂ ends, before relaxing and in one cell of its face, in CaF₂, CaF₂ at 1.9 Å", "Cu₃NbS₄ ends, before relaxing and in one cell of its face, in CuS, CuNbS₂ at 1.9 Å (the cut goes through a plane of Cu₂S₂, and leaves it partly filled, with CuS)"], "other_endings": [], "bonding": "shortest distance across 1.92 Å (Cu–F, the film's atom first); contacts within 1.17 times their covalent radii and 0.7 Å of both atoms' shortest: Cu–F 2.4 per nm² at 1.92 Å, S–Ca 2.4 per nm² at 2.99 Å", "structure": {"cell_A": [[0.0, 5.427, 0.0], [-7.675, 0.0, 0.0], [0.0, 0.0, 51.84]], "symbols": "Ca F F Ca F F Ca F F Ca F F Ca F F Ca F F Ca F F Ca F F Ca F F Ca F F Ca F F Ca F F Ca F F Ca F F Ca F F Ca F F Ca F F Ca F F Ca F F Ca F F Cu S Cu Nb S S S Cu Cu S Cu Nb S S S Cu Cu S Cu Nb S S S Cu Cu S Cu Nb S S S Cu Cu S Cu Nb S S S Cu", "substrate_atoms": 60, "positions_from_the_learned_potential_A": [[-1.92, 2.71, 6.84], [-3.83, 4.0, 6.66], [-3.83, 1.43, 6.65], [-3.84, 5.43, 8.51], [-1.92, 1.35, 8.62], [-1.92, 4.08, 8.62], [-1.92, 2.71, 10.54], [-3.84, 4.07, 10.5], [-3.84, 1.35, 10.5], [-3.84, 0.0, 12.43], [-1.92, 1.36, 12.43], [-1.92, 4.07, 12.43], [-1.92, 2.71, 14.35], [-3.84, 4.07, 14.35], [-3.84, 1.36, 14.35], [-3.84, 0.0, 16.27], [-1.92, 1.36, 16.27], [-1.92, 4.07, 16.27], [-1.92, 2.71, 18.19], [-3.84, 4.07, 18.19], [-3.84, 1.36, 18.19], [-3.83, 5.42, 20.08], [-1.93, 1.38, 20.12], [-1.93, 4.08, 20.12], [-1.91, 2.76, 22.06], [-3.87, 4.02, 22.0], [-3.73, 1.31, 22.13], [-3.98, 5.3, 23.84], [-1.6, 1.51, 24.28], [-1.93, 4.29, 23.86], [-5.75, 2.71, 6.84], [-7.67, 4.0, 6.66], [-7.67, 1.43, 6.65], [-7.67, 5.43, 8.51], [-5.75, 1.35, 8.62], [-5.75, 4.08, 8.62], [-5.76, 2.71, 10.54], [-7.67, 4.07, 10.5], [-7.67, 1.35, 10.5], [0.0, 0.0, 12.43], [-5.76, 1.36, 12.43], [-5.76, 4.07, 12.43], [-5.76, 2.71, 14.35], [0.0, 4.07, 14.35], [-7.67, 1.36, 14.35], [-7.67, 0.0, 16.27], [-5.76, 1.36, 16.27], [-5.76, 4.07, 16.27], [-5.76, 2.71, 18.19], [-7.67, 4.07, 18.19], [0.0, 1.36, 18.19], [-0.0, 5.42, 20.06], [-5.73, 1.34, 20.16], [-5.75, 4.06, 20.11], [-5.77, 2.66, 22.07], [-7.67, 4.04, 21.96], [-0.06, 1.34, 22.01], [-7.63, 5.4, 23.8], [-5.77, 1.25, 23.92], [-5.86, 4.07, 23.88], [-2.11, 1.94, 44.74], [-3.91, 3.13, 45.19], [-4.16, 4.42, 43.27], [-4.25, 1.7, 43.36], [-2.29, 0.37, 43.18], [-6.06, 0.33, 43.29], [-4.28, 3.0, 41.44], [-6.17, 1.63, 41.39], [-2.37, 1.74, 41.32], [-0.41, 3.03, 41.31], [-0.4, 4.41, 39.43], [-0.4, 1.7, 39.43], [-6.19, 0.37, 39.43], [-2.29, 0.36, 39.43], [-0.4, 3.03, 37.54], [-2.32, 1.69, 37.5], [-6.15, 1.7, 37.49], [-4.24, 3.03, 37.45], [-4.24, 4.41, 35.56], [-4.24, 1.7, 35.56], [-2.35, 0.37, 35.56], [-6.13, 0.36, 35.56], [-4.23, 3.03, 33.67], [-6.16, 1.69, 33.63], [-2.32, 1.7, 33.63], [-0.4, 3.03, 33.59], [-0.4, 4.41, 31.7], [-0.4, 1.7, 31.69], [-6.19, 0.37, 31.69], [-2.29, 0.36, 31.7], [-0.4, 3.03, 29.81], [-2.34, 1.72, 29.77], [-6.16, 1.67, 29.76], [-4.25, 3.02, 29.74], [-4.19, 4.47, 27.94], [-4.26, 1.75, 27.8], [-2.32, 0.43, 27.83], [-6.08, 0.36, 27.86], [-4.08, 3.17, 26.02], [-2.35, 1.75, 26.02]], "relaxed_positions_A": [[-1.92, 2.71, 6.84], [-3.83, 4.0, 6.66], [-3.83, 1.43, 6.65], [-3.84, 5.43, 8.51], [-1.92, 1.35, 8.62], [-1.92, 4.08, 8.62], [-1.92, 2.71, 10.54], [-3.84, 4.07, 10.5], [-3.84, 1.35, 10.5], [-3.84, 0.0, 12.43], [-1.92, 1.36, 12.43], [-1.92, 4.07, 12.43], [-1.92, 2.71, 14.35], [-3.84, 4.07, 14.35], [-3.84, 1.36, 14.35], [-3.84, 0.0, 16.27], [-1.92, 1.36, 16.27], [-1.92, 4.07, 16.27], [-1.92, 2.71, 18.19], [-3.84, 4.07, 18.19], [-3.84, 1.36, 18.19], [-3.83, 5.42, 20.1], [-1.93, 1.37, 20.1], [-1.93, 4.08, 20.1], [-1.91, 2.75, 22.07], [-3.89, 4.01, 21.98], [-3.73, 1.3, 22.11], [-3.99, 5.3, 23.86], [-1.57, 1.58, 24.21], [-1.95, 4.35, 23.78], [-5.75, 2.71, 6.84], [-7.67, 4.0, 6.66], [-7.67, 1.43, 6.65], [-7.67, 5.43, 8.51], [-5.75, 1.35, 8.62], [-5.75, 4.08, 8.62], [-5.76, 2.71, 10.54], [-7.67, 4.07, 10.5], [-7.67, 1.35, 10.5], [0.0, 0.0, 12.43], [-5.76, 1.36, 12.43], [-5.76, 4.07, 12.43], [-5.76, 2.71, 14.35], [0.0, 4.07, 14.35], [-7.67, 1.36, 14.35], [-7.67, 0.0, 16.27], [-5.76, 1.36, 16.27], [-5.76, 4.07, 16.27], [-5.76, 2.71, 18.19], [-7.67, 4.07, 18.19], [0.0, 1.36, 18.19], [-0.01, 5.42, 20.08], [-5.73, 1.34, 20.13], [-5.76, 4.06, 20.08], [-5.78, 2.67, 22.06], [-7.68, 4.04, 21.94], [-0.06, 1.34, 21.98], [-7.64, 5.41, 23.8], [-5.78, 1.25, 23.85], [-5.87, 4.09, 23.82], [-2.1, 1.96, 44.68], [-3.89, 3.15, 45.13], [-4.15, 4.44, 43.21], [-4.24, 1.72, 43.3], [-2.28, 0.39, 43.12], [-6.05, 0.35, 43.24], [-4.27, 3.02, 41.38], [-6.16, 1.65, 41.33], [-2.36, 1.76, 41.26], [-0.4, 3.05, 41.26], [-0.39, 4.43, 39.37], [-0.39, 1.72, 39.37], [-6.18, 0.39, 39.37], [-2.28, 0.38, 39.37], [-0.39, 3.05, 37.48], [-2.31, 1.71, 37.44], [-6.14, 1.71, 37.44], [-4.22, 3.05, 37.4], [-4.23, 4.43, 35.51], [-4.23, 1.72, 35.5], [-2.34, 0.39, 35.5], [-6.11, 0.38, 35.51], [-4.22, 3.05, 33.61], [-6.14, 1.71, 33.57], [-2.31, 1.71, 33.57], [-0.39, 3.05, 33.53], [-0.39, 4.43, 31.64], [-0.39, 1.72, 31.64], [-6.18, 0.39, 31.64], [-2.28, 0.38, 31.64], [-0.39, 3.06, 29.75], [-2.33, 1.74, 29.72], [-6.14, 1.69, 29.7], [-4.24, 3.04, 29.69], [-4.17, 4.48, 27.87], [-4.24, 1.76, 27.75], [-2.29, 0.44, 27.78], [-6.07, 0.38, 27.79], [-4.05, 3.16, 25.94], [-2.32, 1.76, 25.97]], "largest_force_eV_per_A": 0.077}, "notes_on_the_results": {"warnings": ["Cu₃NbS₄'s bare levels, and so the dipole, are those of its partly filled plane, and may be far from a real surface's. So may the line-up, where the crystals hardly bond.", "Alone, the slab of Cu₃NbS₄ has rearranged, moving an atom of Cu by 4.0 Å. Its bare levels are that slab's, and the work is measured against it.", "The joined cell is the search's own, and wasn't started again from the lower bare film, so it may not be the lowest. A lower one would have a higher work, and could have another line-up and dipole.", "The comparison with measurements had each search's own bare slabs and joined cell, so it doesn't test a work that is found this way."], "why_null": "Values of valence_offset_eV, conduction_offset_eV, interface_dipole_eV and alignment that aren't known to be sound are left out."}, "run_times": ["structure search with the learned potential PET-MAD and D3 (100 atoms): 236 s on 16 vCPUs (AMD EPYC).", "r²SCAN+rVV10 potentials and edges of a bulk crystal in our DFT code, 2 runs (3 to 8 atoms): 8 to 9 s each on 16 vCPUs (Intel Xeon).", "HSE06 band edges of a bulk crystal in our DFT code, 2 runs (3 to 8 atoms): 5 to 28 s each on 16 vCPUs (AMD EPYC, Intel Xeon).", "r²SCAN+rVV10 relaxation of a slab in our DFT code, 3 runs (40 to 100 atoms): 42 to 326 s each on 16 vCPUs (AMD EPYC).", "r²SCAN+rVV10 single point of a slab in our DFT code, 3 runs (40 to 100 atoms): 25 to 277 s each on 16 vCPUs (AMD EPYC).", "r²SCAN+rVV10 relaxation of the film that starts from the table's slab in our DFT code (40 atoms): 56 s on 16 vCPUs (Intel Xeon).", "r²SCAN+rVV10 single point of the film that starts from the table's slab in our DFT code (40 atoms): 64 s on 16 vCPUs (Intel Xeon).", "HSE06 band edges of CaF₂, at listed points and over the zone, in our DFT code (3 atoms): 7 s on 16 vCPUs (AMD EPYC).", "HSE06 band edges of Cu₃NbS₄, at listed points and over the zone, in our DFT code (8 atoms): 17 s on 16 vCPUs (AMD EPYC)."]}